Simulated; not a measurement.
{"series": "Diffusion of B in place of Si, with one Si vacancy, along grain boundaries of NiSi2 (fluorite)", "what_changes": "the boundary", "about": "These values are gathered from the members' own records, and the series may have further members that aren't given here. A pair of members is compared in the methods that have both. The methods disagree on it if two put it in opposite orders, each by more than any stated margin, and it's otherwise too close to tell if one is within that margin. Signs are counted likewise. A percentage is null where the mean size is within the margin. Agreement between methods doesn't show that they're right.", "quantities": [{"quantity": "migration barrier in the easiest direction, in eV", "methods_and_checks": ["r²SCAN forms and saddles in the DFT code, from a learned potential's search, with the other methods as single points on those structures, scaled to their own lattices. They're at 0 K, with one defect in a small periodic cell. Each migration barrier counts from the lowest state in its own cell, so a boundary that binds the mover can have a higher one than the crystal and still carry more. A migration barrier leaves out the cost of forming the defect. Antisites weren't sought beside a guest, while one of the host's own defects stands for any small group that was found with that atom less or more. Too few measurements could be compared to pass or fail our migration barriers in conducting compounds. The mean error of r²SCAN was 1.56 eV for 3 loosely measured activation energies of guests in films of TiN (205% of their size, with all of ours too high). Such measurements disagree widely, and a film may have open gaps between its grains. "], "members": [{"member": "Σ3 (111)[1-10] symmetric tilt boundary", "r²SCAN": 1.58, "PBEsol": 1.27, "RPBE": 1.34}, {"member": "Σ11 (113)[1-10] symmetric tilt boundary", "r²SCAN": 1.27, "PBEsol": 1.4, "RPBE": 1.16}, {"member": "Σ5 (310)[001] symmetric tilt boundary", "note": "For B in place of Si, with one Si vacancy, at the boundary: its route along [1-30] passes a form with an atom on another element's site, and such routes weren't sought systematically. At the boundary a lone Si vacancy's lowest form has antisites in r²SCAN. Those weren't sought systematically beside the guest, so the pair may be only metastable, and its values don't compare with that vacancy's.", "r²SCAN": 1.83, "PBEsol": 1.69, "RPBE": 1.53}, {"member": "Σ5 (210)[001] symmetric tilt boundary", "r²SCAN": 1.6, "PBEsol": 1.48, "RPBE": 1.35}], "agreement": {"margin": 0.05, "all methods": {"on_each_member's_sign": {"agree": 4, "disagree": 0}, "on_each_pair's_order": {"agree": 4, "disagree": 1, "too_close_to_tell": 1}}, "PBEsol against r²SCAN": {"on_each_member's_sign": {"agree": 4, "disagree": 0}, "on_each_pair's_order": {"agree": 4, "disagree": 1, "too_close_to_tell": 1}, "mean_difference": -0.11, "mean_absolute_difference_as_percent_of_the_mean_size": 11.1, "mean_absolute_difference_in_changes_between_members_as_percent_of_their_mean_size": 78.8}, "RPBE against r²SCAN": {"on_each_member's_sign": {"agree": 4, "disagree": 0}, "on_each_pair's_order": {"agree": 5, "disagree": 0, "too_close_to_tell": 1}, "mean_difference": -0.225, "mean_absolute_difference_as_percent_of_the_mean_size": 14.3, "mean_absolute_difference_in_changes_between_members_as_percent_of_their_mean_size": 34.1}}}, {"quantity": "segregation energy of the lowest state, in eV (negative where it's bound)"}, {"quantity": "migration barrier in the easiest direction less the perfect crystal's, in eV", "methods_and_checks": ["r²SCAN forms and saddles in the DFT code, from a learned potential's search, with the other methods as single points on those structures, scaled to their own lattices. They're at 0 K, with one defect in a small periodic cell. Each migration barrier counts from the lowest state in its own cell, so a boundary that binds the mover can have a higher one than the crystal and still carry more. A migration barrier leaves out the cost of forming the defect. Antisites weren't sought beside a guest, while one of the host's own defects stands for any small group that was found with that atom less or more. Too few measurements could be compared to pass or fail our migration barriers in conducting compounds. The mean error of r²SCAN was 1.56 eV for 3 loosely measured activation energies of guests in films of TiN (205% of their size, with all of ours too high). Such measurements disagree widely, and a film may have open gaps between its grains. "]}, {"quantity": "activation energy of that mover's dilute flux in the easiest direction less the perfect crystal's, in eV (with the segregation energy counted)", "methods_and_checks": ["r²SCAN forms and saddles in the DFT code, from a learned potential's search, with the other methods as single points on those structures, scaled to their own lattices. They're at 0 K, with one defect in a small periodic cell. Each migration barrier counts from the lowest state in its own cell, so a boundary that binds the mover can have a higher one than the crystal and still carry more. A migration barrier leaves out the cost of forming the defect. Antisites weren't sought beside a guest, while one of the host's own defects stands for any small group that was found with that atom less or more. Too few measurements could be compared to pass or fail our migration barriers in conducting compounds. The mean error of r²SCAN was 1.56 eV for 3 loosely measured activation energies of guests in films of TiN (205% of their size, with all of ours too high). Such measurements disagree widely, and a film may have open gaps between its grains. "]}]}